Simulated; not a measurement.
{"formula": "VW3B4", "space_group": "Pmm2", "property": "Bader charges", "method": {"name": "r²SCAN, with Bader's analysis of the density", "program": "our DFT code", "known_error": "In our tests on over 100 crystals, our DFT code's and VASP's mean charges of an element differed by 0.01 e in the median, and by about 0.3 e at most, in perchlorates, where our DFT code's match a calculation with all the electrons."}, "notes": ["Sites are numbered by element in the order of the structure's list, and are given only where an element's atoms differ by 0.05 e or more.", "A Bader charge is not an oxidation state: in a salt it's usually smaller, and in an alloy it also counts how the atoms share the space.", "Our own script averages the atoms' charges, and gives any maximum of the density on a bond between two like atoms of a non-metal or metalloid to those atoms.", "Electrons between the atoms, as in an electride, count as an atom's unless the density has a maximum there.", "The values leave out spin–orbit coupling."], "values": {"mean_charges_e": {"V": 1.18, "W": 0.76, "B": -0.86}, "charges_of_unlike_sites_e": {"W1": 0.79, "W2": 0.78, "W3": 0.71, "B1": -0.85, "B2": -0.89, "B3": -0.83, "B4": -0.88}, "mean_basin_volumes_Å3": {"V": 8.6, "W": 13.0, "B": 8.2}}, "structure": {"cell": {"a": 3.058, "b": 3.136, "c": 8.354}, "sites": [["V", "1a", 0, 0, 0], ["W", "1b", 0, 0.5, 0.4978], ["W", "1c", 0.5, 0, 0.2847], ["W", "1d", 0.5, 0.5, 0.7938], ["B", "1a", 0, 0, 0.7106], ["B", "1b", 0, 0.5, 0.1954], ["B", "1c", 0.5, 0, 0.5847], ["B", "1d", 0.5, 0.5, 0.0753]], "relaxed_in": "r²SCAN", "starting_structure": "a guess, made by putting other elements into another crystal's structure, and relaxing or resizing it with learned potentials"}, "ground_state": {"method": "r²SCAN", "program": "our DFT code", "energy_above_hull_meV_per_atom": 7, "magnetic_order": "none"}, "run_times": {"this_property": ["Our DFT code, r²SCAN single point with Bader charges (8 atoms, 1,056 k-points): 36 s on 4 vCPUs (AMD EPYC)."]}}